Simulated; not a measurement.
{"formula": "La2NiAl7Ge4", "space_group": "P-42_1m", "property": "Bader charges", "method": {"name": "r²SCAN, with Bader's analysis of the density", "program": "our DFT code", "known_error": "In our tests on over 100 crystals, our DFT code's and VASP's mean charges of an element differed by 0.01 e in the median, and by about 0.3 e at most, in perchlorates, where our DFT code's match a calculation with all the electrons."}, "notes": ["Sites are numbered by element in the order of the structure's list, and are given only where an element's atoms differ by 0.05 e or more.", "A Bader charge is not an oxidation state: in a salt it's usually smaller, and in an alloy it also counts how the atoms share the space.", "Our own script averages the atoms' charges, and gives any maximum of the density on a bond between two like atoms of a non-metal or metalloid to those atoms.", "Electrons between the atoms, as in an electride, count as an atom's unless the density has a maximum there."], "values": {"mean_charges_e": {"La": 1.41, "Ni": -3.75, "Al": 1.33, "Ge": -2.1}, "charges_of_unlike_sites_e": {"Al1": 0.82, "Al2": 1.19, "Al3": 1.52, "Al4": 1.53, "Ge1": -2.3, "Ge2": -2.11, "Ge3": -1.99}, "mean_basin_volumes_Å3": {"La": 22.2, "Ni": 30.5, "Al": 10.9, "Ge": 30.6}}, "structure": {"cell": {"a": 5.938, "c": 15.547}, "sites": [["La", "4d", 0, 0, 0.2587], ["Ni", "2a", 0, 0, 0], ["Al", "2c", 0, 0.5, 0.3545], ["Al", "4e", 0.2096, 0.7096, 0.569], ["Al", "4e", 0.2459, 0.7459, 0.9168], ["Al", "4e", 0.2547, 0.7547, 0.0829], ["Ge", "2c", 0, 0.5, 0.1881], ["Ge", "2c", 0, 0.5, 0.8085], ["Ge", "4e", 0.2822, 0.7822, 0.4125]], "relaxed_in": "r²SCAN", "starting_structure": "a guess, made by putting other elements into another crystal's structure, and relaxing or resizing it with learned potentials"}, "ground_state": {"method": "r²SCAN", "program": "our DFT code", "energy_above_hull_meV_per_atom": 12, "magnetic_order": "none"}, "run_times": {"this_property": ["Our DFT code, r²SCAN single point with Bader charges (28 atoms, 196 k-points): 58 s on 16 vCPUs (AMD EPYC)."]}}